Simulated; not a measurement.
{"formula": "Sr2TeSe5", "space_group": "P2_12_12", "property": "orbital make-up of the electronic states", "method": {"name": "r²SCAN+rVV10, with Löwdin's projections of the states", "program": "our DFT code", "known_error": "In our tests on 61 crystals, our DFT code and VASP agreed within 0.05 eV on a centre and 1 point on a share nine times in ten, but another choice of orbitals often changes a share by 10 to 60% of itself, and typically moves a centre by 0.1 eV, or by 0.3 for an early metal's d and 0.7 for a metal's p."}, "notes": ["Our DFT code projects the states on free atoms' orbitals, made orthogonal by Löwdin's method, and our own script averages over energy, so counts and shares are approximate.", "A shell's centre is the mean energy of the middle 80% of its filled states, over all its element's atoms, and its marks are the means around their 10% and 90% points. Its count includes its share of the bonds, so a formally empty shell has one too.", "Energies are from the valence-band top, and states are counted down to −17 eV. A shell may have gaps between its marks, so its centre is a mean and needn't be a level. Weight in a distant band can pull a mark far out, and the centre too.", "The shares of the highest filled and the lowest empty state are means over any states that are degenerate with them. Those within 0.3 eV can differ, since a flatter band nearby can outweigh that state.", "The rest of the states lies in shells that aren't named, such as most elements' outer s, or in no orbital, as between the atoms. Most metals' empty p shells aren't projected on, so their neighbours' counts and shares take in part of that weight.", "The empty d shell of Sr is projected on for the shares, and not for the counts.", "The d shell of Sr is wide enough to take in part of the neighbours' states, so its weight in the filled states can be too high.", "These states are calculated without spin–orbit coupling, which would split Se 4p and Te 5p."], "caution": "The crystal's structure or ground state is in some doubt; see the notes after the results.", "values": {"filled_shells": {"Te 5s": {"electrons_per_atom": 1.9, "centre_eV": -11.72, "lower_mark_eV": -14.5, "upper_mark_eV": -4.4}, "Te 5p": {"electrons_per_atom": 3.2, "centre_eV": null, "lower_mark_eV": null, "upper_mark_eV": -2.6}, "Se 4p": {"electrons_per_atom": 4.8, "centre_eV": -2.21, "lower_mark_eV": -5.0, "upper_mark_eV": -0.7}}, "shares_within_0.3_eV_of_the_valence_band_top_percent": {"Se 4p": 83, "Te 5s": 8, "Sr 4d": 4, "Te 5p": 2, "the rest": 2}, "shares_within_0.3_eV_of_the_conduction_band_bottom_percent": {"Se 4p": 43, "Te 5p": 41, "Sr 4d": 3, "Te 5s": 2, "the rest": 11}, "shares_of_the_highest_filled_state_percent": {"Se 4p": 86, "Te 5s": 11, "Sr 4d": 1, "the rest": 2}, "shares_of_the_lowest_empty_state_percent": {"Te 5p": 44, "Se 4p": 40, "Sr 4d": 3, "Te 5s": 1, "the rest": 12}}, "structure": {"cell": {"a": 12.695, "b": 16.472, "c": 4.144}, "sites": [["Sr", "4c", 0.1293, 0.1796, 0.4956], ["Sr", "4c", 0.2443, 0.9302, 0.4941], ["Te", "4c", 0.0538, 0.6232, 0.9918], ["Se", "2a", 0, 0, 0.3474], ["Se", "2b", 0, 0.5, 0.5427], ["Se", "4c", 0.0513, 0.8872, 0.0075], ["Se", "4c", 0.1022, 0.7292, 0.5403], ["Se", "4c", 0.1534, 0.3169, 0.9985], ["Se", "4c", 0.2446, 0.0698, 0.991]], "relaxed_in": "r²SCAN+rVV10", "starting_structure": "a guess, made by putting other elements into another crystal's structure, and relaxing or resizing it with learned potentials"}, "ground_state": {"method": "r²SCAN+rVV10", "program": "our DFT code", "energy_above_hull_meV_per_atom": 0, "magnetic_order": "none"}, "notes_on_the_results": {"notes": ["Part of Te 5p lies far down, among the s bands, which pull its lower mark down to −10.1 eV, and can pull its centre too, which comes out at −4.71 eV, so neither is given as a value.", "The remaining notes are on the crystal's structure and ground state.", "The ground state's band edges weren't searched for again with spin–orbit coupling, so its gap with that may be too wide.", "In r²SCAN+rVV10, a gap as narrow as this crystal's is often half the real one, or less."]}, "run_times": {"this_property": ["Our DFT code, r²SCAN+rVV10 single point with density of states, 2 runs (32 atoms, 63 k-points, 280-point k-mesh for the density of states): 7.6 to 8.0 min each on 16 vCPUs (AMD EPYC).", "Of these, the runs added for the analysis of the shells (methods run: r²SCAN+rVV10) used 2.1 vCPU-hours.", "Of these, the runs added for the analysis of the band edges (methods run: r²SCAN+rVV10) used 2.0 vCPU-hours.", "A calculation may also rest on runs that weren't added for it."]}}